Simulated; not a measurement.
{"title": "Zn dissolved in V₂AlC", "series": ["Guests in V₂AlC, between the sites", "Guests in V₂AlC, on the Al site", "Guests in V₂AlC, on the C site", "Guests in V₂AlC, on the V site", "Zn in conducting carbides, between the sites", "Zn in conducting carbides, on a metal's site", "Zn in conducting carbides, on a non-metal's site"], "method": "Plane-wave PAW DFT in our DFT code, in a neutral periodic cell of the ideal crystal, of fixed size, at 0 K, with no zero-point energy or spin–orbit coupling. The learned potential PET-OMat-S 1.0 proposed starting structures, and gives none of the values. r²SCAN relaxed them with quicker settings: a 2×2×2 k-mesh, a smearing of 0.2 eV, coarser grids, larger cores for a host's late metals, and plane waves that fade out around 390 eV. r²SCAN's energies are single points at those structures, on a 6×6×5 mesh (interpolated from a coarser one) with that cutoff at 390 eV and a search for lower electronic and magnetic states, and are extrapolated from a smearing of 0.1 eV to none. PBEsol, RPBE and optB86b-vdW gave single points on the coarse mesh, with spin only where r²SCAN has moments and with those structures stretched to each one's own lattice, and take r²SCAN's correction for the mesh.", "definitions": "A solution energy is that of putting one guest atom in the crystal, and is positive where that costs energy. The guest comes from hexagonal close-packed Zn. A removed host atom joins its own pure element (body-centred cubic V; face-centred cubic Al; diamond), so energies for different sites aren't for one equilibrium. A relaxation volume is by how much the defect would swell the crystal at a fixed shape (which the bulk modulus also assumes), from the cell's pressure. The strain energy is roughly what that swelling would take off the solution energy, and hasn't been taken off.", "known_errors": "These solution energies haven't been checked against measurements. In tests, a final mesh 1.6 times as dense moved 9 solution energies by 0.03 eV on average (0.9% of their size, and 0.06 eV at most). Cells of twice the size moved 15 solution energies by 0.05 eV on average (1.4% of their size, and 0.19 eV at most). VASP in our DFT code's place moved 9 solution energies by 0.01 eV on average (0.3% of their size, and 0.03 eV at most).", "host": {"name": "V₂AlC", "structure": "layered MAX phase", "space_group": "P6_3/mmc (194)", "r²SCAN lattice constants, Å": [2.886, 2.886, 13.119], "r²SCAN bulk modulus, GPa": 185, "supercell": "128 sites, at least 11.54 Å from their images", "formation energy, eV per atom": {"r²SCAN": -0.62, "PBEsol": -0.58, "RPBE": -0.56, "optB86b-vdW": -0.57}}, "sites": {"on the V site": {"solution energy, eV": {"against pure V": {"r²SCAN": 2.68, "PBEsol": 2.78, "RPBE": 2.68, "optB86b-vdW": 2.71}}, "agreement": "r²SCAN, PBEsol, RPBE and optB86b-vdW put it from 2.68 to 2.78 eV, a spread of 4% of r²SCAN's value.", "in r²SCAN": {"guest's nearest atoms' distances, Å": {"C": [2.17, 2.17, 2.17], "Al": [2.64, 2.64, 2.64]}, "guest's moment, μB": 0.0, "relaxation volume, Å³": 2.7, "those distances in the perfect crystal, Å": {"C": [2.01, 2.01, 2.01]}, "guest's distance from the site, Å": 0.17, "largest move of a host atom, Å": 0.06, "strain energy of the fixed cell, eV": 0.0, "atoms around the guest (x y z from it, Å)": "C -1.49 0.86 -1.33; C 0.00 -1.72 -1.33; C 1.49 0.86 -1.33; Al 0.00 1.69 2.03; Al 1.46 -0.84 2.03; Al -1.46 -0.84 2.04; V 1.45 2.47 -0.19; V 2.87 0.02 -0.19; V -1.45 2.48 -0.18; V -2.87 0.02 -0.19; V -1.42 -2.49 -0.19; V 1.42 -2.49 -0.18; V 0.00 1.65 -2.41; V -1.43 -0.82 -2.41; V 1.42 -0.83 -2.41"}}, "on the Al site": {"solution energy, eV": {"against pure Al": {"r²SCAN": 0.55, "PBEsol": 0.49, "RPBE": 0.5, "optB86b-vdW": 0.5}}, "agreement": "r²SCAN, PBEsol, RPBE and optB86b-vdW put it from 0.49 to 0.55 eV, a spread of 11% of r²SCAN's value.", "in r²SCAN": {"guest's nearest atoms' distances, Å": {"V": [2.73, 2.73, 2.73, 2.73, 2.73, 2.73], "Al": [2.86, 2.86, 2.86, 2.86, 2.86, 2.86]}, "guest's moment, μB": 0.0, "relaxation volume, Å³": -0.2, "those distances in the perfect crystal, Å": {"V": [2.72, 2.72, 2.72, 2.72, 2.72, 2.72], "Al": [2.89, 2.89, 2.89, 2.89, 2.89, 2.89]}, "guest's distance from the site, Å": 0.0, "largest move of a host atom, Å": 0.03, "strain energy of the fixed cell, eV": 0.0, "atoms around the guest (x y z from it, Å)": "V 1.44 0.83 2.16; V 1.44 0.83 -2.16; V 0.00 -1.67 -2.16; V 0.00 -1.67 2.16; V -1.45 0.83 -2.16; V -1.45 0.83 2.16; Al 2.86 0.00 0.00; Al 1.43 -2.47 0.00; Al 1.43 2.47 0.00; Al -1.43 2.47 0.00; Al -1.43 -2.47 0.00; Al -2.86 0.00 0.00"}}, "on the C site": {"solution energy, eV": {"against pure C": {"r²SCAN": 5.97, "PBEsol": 5.86, "RPBE": 5.72, "optB86b-vdW": 5.73}}, "agreement": "r²SCAN, PBEsol, RPBE and optB86b-vdW put it from 5.72 to 5.97 eV, a spread of 4% of r²SCAN's value.", "in r²SCAN": {"guest's nearest atoms' distances, Å": {"V": [2.25, 2.25, 2.25, 2.25, 2.25, 2.25], "C": [2.9, 2.9, 2.91, 2.91, 2.91, 2.91]}, "guest's moment, μB": 0.0, "relaxation volume, Å³": 14.1, "those distances in the perfect crystal, Å": {"V": [2.01, 2.01, 2.01, 2.01, 2.01, 2.01]}, "guest's distance from the site, Å": 0.0, "largest move of a host atom, Å": 0.24, "strain energy of the fixed cell, eV": 0.08, "atoms around the guest (x y z from it, Å)": "V 0.00 1.88 1.24; V 1.62 -0.94 1.24; V -1.62 -0.94 1.24; V -1.62 0.94 -1.24; V 0.00 -1.88 -1.24; V 1.62 0.94 -1.25; C -2.90 0.00 0.00; C -1.45 -2.52 0.00; C 1.45 2.52 0.00; C 2.91 0.00 0.00; C 1.45 -2.52 0.00; C -1.45 2.52 0.00"}}, "added, as an interstitial": {"solution energy, eV": {"r²SCAN": 2.8, "PBEsol": 2.76, "RPBE": 2.79, "optB86b-vdW": 2.68}, "agreement": "r²SCAN, PBEsol, RPBE and optB86b-vdW put it from 2.68 to 2.80 eV, a spread of 4% of r²SCAN's value.", "in r²SCAN": {"form": "The guest lies off the sites, 1.67 Å from the nearest.", "guest's nearest atoms' distances, Å": {"Al": [2.19, 2.19, 2.19], "V": [2.69, 2.69, 2.69, 2.69, 2.69, 2.69]}, "guest's moment, μB": 0.0, "relaxation volume, Å³": 13.4, "atoms around the guest (x y z from it, Å)": "Al 1.90 1.09 0.00; Al 0.00 -2.19 0.00; Al -1.89 1.10 0.00; V 1.44 -0.83 2.11; V 0.00 1.66 2.11; V -1.44 -0.83 2.11; V 1.44 -0.83 -2.11; V 0.00 1.66 -2.11; V -1.44 -0.83 -2.11; C 0.00 0.00 3.26; C 0.00 0.00 -3.26; Al -2.92 -1.69 0.00; Al 2.93 -1.69 0.00; Al 0.00 3.38 0.00", "strain energy of the fixed cell, eV": 0.07}}}, "run_times": ["r²SCAN relaxation of the perfect supercell, in our DFT code (128 atoms): 65 s on 16 vCPUs (AMD EPYC).", "r²SCAN single points at the full cutoff, on the fine mesh with a search for lower electronic states, and on the coarse mesh, in our DFT code (128 atoms): 1,558 s on 16 vCPUs (AMD EPYC).", "single points in PBEsol, RPBE, optB86b-vdW, in our DFT code (128 atoms): 207 s on 8 vCPUs (AMD EPYC).", "relaxations of a reference crystal or molecule in each functional, in our DFT code, 10 runs (1 to 8 atoms): 4 to 51 s each on 8 vCPUs (AMD EPYC, Intel Xeon).", "a search for single sites' forms with the learned potential PET-OMat-S 1.0, which only proposes structures, 3 runs (128 atoms): 75 to 142 s each on 4 vCPUs (AMD EPYC).", "r²SCAN relaxations of one site, in our DFT code, 3 runs (128 atoms): 87 to 103 s each on 8 vCPUs (AMD EPYC 9755).", "r²SCAN single points at the full cutoff, on the fine mesh with a search for lower electronic states, and on the coarse mesh, in our DFT code, 6 runs (128 to 129 atoms): 32 to 56 s each on one H100.", "single points in PBEsol, RPBE, optB86b-vdW, in our DFT code, 4 runs (128 to 129 atoms): 10 to 40 s each on one H100.", "a search for forms and paths with the learned potential PET-OMat-S 1.0, which only proposes structures (129 atoms): 1,565 s on 8 vCPUs (AMD EPYC).", "a stretch of the search for the lowest path, which is many r²SCAN relaxations and elastic bands, in our DFT code (129 atoms): 448 s on one H100."]}